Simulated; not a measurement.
{"formula": "Cu2MgSn3S8", "space_group": "R-3m", "property": "Seebeck coefficient against doping and temperature", "of": {"carriers": "electrons"}, "method": {"name": "Boltzmann equation at a constant relaxation time, on r²SCAN's bands with spin–orbit coupling", "program": "The DFT code and BoltzTraP2 26.3.1", "known_error": "In our tests on 18 doped crystals with gaps under 1 eV in r²SCAN, it missed 76 measured coefficients by 24 μV/K in the median, and nine in ten by under 100."}, "notes": ["BoltzTraP2 interpolated the bands from 292 k-points that symmetry leaves distinct, and misses further points near the edges by about 2 meV.", "Each mass is that of one parabolic band with as many electrons and the same conductivity or Seebeck coefficient. Those are of the electrons alone, and count the undoped crystal's own among them.", "The values without an axis are for grains of all orientations side by side.", "While one sign of carrier conducts, the coefficient depends on how the relaxation time changes with energy, and not on its length. The second set of values has scattering in proportion to the density of states, which in doped crystals missed measurements by more, nearly always falling short, and sometimes had the wrong sign.", "The highest power factor is sought among the dopings of 10¹⁷ to 10²¹ per cm³ that give the coefficient the carriers' own sign, and leave the Fermi level within 0.5 eV of the gap.", "Doping only moves the Fermi level in the static crystal's bands, which is crude at 10²¹ per cm³. Phonon drag and polarons are left out, and whether the crystal can be so doped or so heated isn't calculated.", "The remaining notes are on the crystal's structure and ground state.", "r²SCAN puts Cu's and Ag's filled d levels too high, so such a compound's gap is typically 0.6 to 1.1 eV too narrow, and can close."], "caution": "Some of these results are doubtful; see the notes after them.", "structure": {"cell": {"a": 7.408, "c": 17.951}, "sites": [["Cu", "6c", 0, 0, 0.388], ["Mg", "3a", 0, 0, 0], ["Sn", "9d", 0.5, 0, 0.5], ["S", "6c", 0, 0, 0.2509], ["S", "18h", 0.1606, 0.8394, 0.0849]], "relaxed_in": "r²SCAN", "starting_structure": "a guess, made by putting other elements into another crystal's structure, and relaxing or resizing it with learned potentials"}, "values": {"net_doping_per_cm3": [1e+18, 1e+19, 1e+20, 1e+21], "seebeck_coefficient_microvolt_per_K": {"300 K": [-297, -180, -151, -37], "600 K": [-551, -373, -223, -73], "900 K": [-334, -427, -272, -103]}, "seebeck_coefficient_with_scattering_by_density_of_states_microvolt_per_K": {"300 K": [-193, -23, 21, -24], "600 K": [-351, -162, -33, -46], "900 K": [-346, -253, -102, -62]}, "seebeck_coefficient_by_axis_microvolt_per_K": {"a": {"300 K": [-300, -186, -156, -38], "600 K": [-558, -380, -227, -73], "900 K": [-317, -428, -275, -104]}, "c": {"300 K": [-292, -172, -142, -37], "600 K": [-541, -361, -216, -71], "900 K": [-368, -424, -266, -100]}}, "conductivity_over_relaxation_time_1e18_per_ohm_m_s": {"300 K": [0.11, 0.74, 4.3, 44], "600 K": [0.055, 0.52, 4.5, 43], "900 K": [0.18, 0.5, 4.4, 42]}, "conductivity_over_relaxation_time_by_axis_1e18_per_ohm_m_s": {"a": {"300 K": [0.1, 0.68, 4.1, 44], "600 K": [0.052, 0.49, 4.4, 43], "900 K": [0.18, 0.49, 4.4, 42]}, "c": {"300 K": [0.13, 0.87, 4.6, 44], "600 K": [0.06, 0.56, 4.7, 43], "900 K": [0.18, 0.52, 4.5, 42]}}, "undoped_seebeck_coefficient_microvolt_per_K": {"600 K": -332, "900 K": -276}, "undoped_seebeck_coefficient_with_scattering_by_density_of_states_microvolt_per_K": {"600 K": -545, "900 K": -359}, "undoped_seebeck_coefficient_by_axis_microvolt_per_K": {"a": {"600 K": -286, "900 K": -254}, "c": {"600 K": -422, "900 K": -322}}, "undoped_conductivity_over_relaxation_time_1e18_per_ohm_m_s": {"600 K": 0.0072, "900 K": 0.17}, "undoped_conductivity_over_relaxation_time_by_axis_1e18_per_ohm_m_s": {"a": {"600 K": 0.0071, "900 K": 0.17}, "c": {"600 K": 0.0073, "900 K": 0.16}}, "undoped_carriers_of_each_sign_per_cm3": {"600 K": 1e+17, "900 K": 2.8e+18}, "fermi_level_above_the_conduction_band_bottom_eV": {"300 K": [-0.02, 0.06, 0.14, 0.36], "600 K": [-0.15, -0.03, 0.1, 0.35], "900 K": [-0.23, -0.14, 0.05, 0.34]}, "conductivity_mass_in_electron_masses": {"300 K": [0.25, 0.38, 0.66, 0.64], "600 K": [0.52, 0.55, 0.63, 0.65], "900 K": [0.61, 0.61, 0.64, 0.67]}, "seebeck_mass_in_electron_masses": {"300 K": [0.21, 0.37, 1.3, 1.2], "600 K": [0.82, 0.91, 1.3, 1.2], "900 K": [1.1, 1.2, 1.3, 1.2]}, "highest_power_factor_over_relaxation_time_1e10_W_per_m_K2_s": {"300 K": 11, "600 K": 29, "900 K": 49}, "doping_at_that_power_factor_per_cm3": {"300 K": 2e+20, "600 K": 4e+20, "900 K": 5e+20}, "seebeck_coefficient_at_that_power_factor_microvolt_per_K": {"300 K": -111, "600 K": -138, "900 K": -148}, "gap_of_these_bands_eV": 0.76}, "ground_state": {"method": "r²SCAN", "program": "dft", "energy_above_hull_meV_per_atom": 0, "magnetic_order": "none"}, "notes_on_the_results": {"notes": ["The undoped crystal's own electrons and holes change the coefficient by 10 μV/K or more up to 10¹⁹ per cm³ at 900 K, and the second set's often at heavier doping and lower temperature too. Those values hang on the gap, and on giving electrons and holes the same relaxation time. r²SCAN usually makes a gap too narrow. HSE06 gives these bands a gap of 1.40 eV.", "The bands have a gap of 0.76 eV, against a gap of 0.76 eV without spin–orbit coupling.", "Within 0.3 eV of their bottom, the conduction bands have minima at Γ (one valley), at Γ (one valley, 0.11 eV higher) and at Γ (one valley, 0.13 eV higher).", "The undoped values hang on the gap, and the coefficient above all on the assumption that electrons and holes have the same relaxation time. At 300 K the gap is too wide for the sums to give them.", "The remaining notes are on the crystal's structure and ground state.", "The crystal's relaxation moved far from the starting structure."]}, "run_times": {"this_property": ["r²SCAN+SOC single point with band energies, 4 runs (14 atoms, 4×4×4 k-mesh): from 9 s (bands at 3 k-points) to 64 s (bands at 193 k-points) on 16 vCPUs (AMD EPYC), summing to 2.0 min.", "BoltzTraP2, band interpolation and Boltzmann transport (14 atoms, 14 bands, 292 irreducible k-points): 9 s on 4 vCPUs (AMD EPYC).", "BoltzTraP2, band interpolation and search for valleys (14 atoms, 14 bands, 292 irreducible k-points): 7 s on 4 vCPUs (AMD EPYC).", "Together these used 33 vCPU-minutes."]}}